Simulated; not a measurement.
{"film": "amorphous In₂O₃", "defect": "one added F", "series": "Added F atoms in amorphous In₂O₃, from site to site", "method": "Plane-wave PAW DFT in our DFT code, at the one k-point (¼, ¼, ¼) and at the film's own fixed lattice. r²SCAN found the structures, with the middle of a smooth cutoff at 330 eV in the searches and then at 540 eV. HSE06, DD-PBE0 and HISS are single points at those structures, at 510 eV. DD-PBE0 has 1/ε∞ = 0.243 of exact exchange, by the film's calculated ε∞, and HISS is a double range-separated hybrid. An even number of electrons was relaxed without spin, and then tested for a lower magnetic state in r²SCAN, but not in the hybrids. \"HSE06, relaxed\" is no single point, but has each structure converged again in HSE06. At each charge DFT relaxed starting structures about the site. Where a first round of those gave a form of the wanted sort, with an even number of electrons, a learned potential proposed more. The lowest form of that sort was taken, which needn't be the lowest in the cell. Where hops were searched, it then settled, step by step, into any lower minimum that it reaches with its charge kept, either over less than 0.2 eV or, if that minimum is no hop away, by a way no higher than its lowest hop. The film wasn't annealed about it. Only the ion F⁻ was searched, between the film's atoms or in the place of an O that it pushes out. The first starts lay within about 3.5 Å of the chosen O, and were followed wherever they relaxed to. A hop moves the defect by over 1.5 Å, or changes which anions are bonded to each other. It keeps its charge all the way, and in r²SCAN has a barrier back of at least 0.15 eV. Ways on which the charge leaves for a band weren't aimed at, and don't count. A move of under 2.5 Å counts only if the ion both loses a metal and gains one. Changing places with an O was hardly searched. A hop may only cross the void that it's in, and leaving that can take several times as much, so the lowest doesn't show how mobile it is. A hop's barrier is r²SCAN's highest saddle over the start, with no zero-point energy or correction for images. Where it has several, those within 0.1 eV of that one were tested too, and some lower ones, as where its prefactor is large. Its rate adds the waiting time over any of them that lengthens the wait by a quarter or more in some method. An untested one may still be the slowest. A rate is along that one way, and counts no time in any minimum but the start. A hop's end may fall further. A single hop may be undone, so these aren't the activation energies of diffusion. Climbing-image nudged elastic bands (NEBs) ran towards the likeliest neighbouring minima. A saddle was sought at each hump, and any that converged was relaxed down both sides, until saddles, or NEBs with no hump, joined the two ends, or a few rounds had run. The lowest hops found are given, with each sort of end in turn. Rates are from harmonic transition-state theory with quantum modes and no thermal expansion, times Skodje and Truhlar's tunnelling factor for a parabolic barrier. A prefactor is one saddle's rate divided by exp(−barrier/kT), so it includes the zero-point energy, which the barrier leaves out. Every method's rate has r²SCAN's prefactor, in which any other mode within 15 cm⁻¹ of zero counts as 15. The modes are the whole cell's, at the lower cutoff. Structures and charges are r²SCAN's. A way that was still unjoined after a few rounds of NEBs was dropped, unless those put it under every joined hop, in which case more were run. In, Ga and Zn count as bonded to O, F or N within 2.65, 2.35 and 2.5 Å, and to Cl within 0.35 more. Two anions are bonded within 2.1 Å, or 2.3 with Cl. A metal's count of O leaves out an added O₂. Its bond to O is broken or made if it passes that length by 0.15 Å on both sides.", "film's_making": "The film is modelled by 7 cubic, periodic and stoichiometric cells of 180 atoms, with no surface and no hydrogen of their own. A learned potential cooled each from a melt, at 30 K/ps from 1,900 to 700 K, at no pressure. Most compositions were cooled more slowly, but those like this one then tend to crystallise. 5 more of this film's cells were dropped for beginning to crystallise. r²SCAN relaxed the cells to zero pressure, though a cube keeps a shear stress of about 1 GPa, and aged them: it put a vacancy (neutral, and +2) or a proton at each O, or a hydride beside each metal atom, relaxed, undid that and relaxed again, and kept any form that was over 0.04 eV lower with no O–O or metal–metal bond. A wider search can still find lower ones. A sputtered or ALD film isn't made so, and its structure may differ.", "known_errors": "At 14 sites of seven such defects in two compositions, r²SCAN's search was repeated with about twice the starts and paths. Two, of F and Cl in an O's place, found lower starts and hadn't ended. Of the others' 14 lowest barriers, eight stayed within 0.05 eV, and six fell, by 3 to 23%, so a lower hop is often missed. Converged again in cells four times as large, in r²SCAN at the lower cutoff, 13 barriers moved by 0.06 eV (root mean square; 4% of their mean), and one of them by about 20%. Another, which moves 26 atoms, didn't converge there. At the same structures, 94 r²SCAN barriers, none of them O₂'s, differed in VASP by 0.05 eV (root mean square; 4% of their mean), and the oxide ion's by 9%. Against the RPA at the same structures, 131 barriers of F, Cl, N₂ and the oxide ion differed by 8% in r²SCAN, 4% in HSE06, 5% in DD-PBE0 and 14% in HISS (root mean squares, over their mean of 1.3 eV). These defects' prefactors weren't tested, and nor was the harmonic approximation.", "lab_check": "We know of no measured barrier or rate that is surely this defect's, so these values are unchecked.", "cell": {"atoms": "In72 O108", "side_Å": 13.45, "film's_density_g/cm³": 6.77}, "site": "cell 6, site 78, an O that was chosen at random, apart from its cell's others", "charges": [{"charge": "−1", "start": {"it_is": "a fluoride ion", "its_anions": [{"atom": "F", "its_metals_(and_how_many_O_each_has)": "In at 2.24 Å (5 O), In at 2.40 Å (5 O), In at 2.41 Å (5 O), In at 2.58 Å (4 O)", "Bader_charge_e": -0.82}]}, "search": "21 relaxations at neighbouring places, 40 NEBs and 15 saddles, some of which may be the same", "hops": [{"hop": "F moves to another place", "its_move_Å": 4.57, "its_metals": {"kept": "In", "lost": "In3", "gained": "In2"}, "saddles_on_the_way": 1, "film's_change": {"furthest_move": "F by 4.57 Å", "move_over_0.5_Å": "1 F and 1 O"}, "saddle": {"its_unstable_mode_moves_most": "F", "its_anions": [{"atom": "F", "its_metals_(and_how_many_O_each_has)": "In at 2.11 Å (4 O), In at 2.37 Å (6 O)", "Bader_charge_e": -0.81}], "atoms_within_3.5_Å_of_the_moving_F_xyz": "F 0.00 0.00 0.00; In 1.11 1.52 -0.95; In -1.22 0.89 1.83; O -0.58 -2.43 -0.14; O -0.13 2.52 0.48; O 1.83 -0.33 -1.80; O -0.07 -0.71 2.52; O -2.52 0.74 0.11; In -2.25 -1.20 -0.80; In 0.72 -2.33 1.49; In 0.56 -2.25 -2.02; O 0.26 1.57 -2.83; O -1.34 -1.46 -2.73; In -1.87 2.76 -0.60", "imaginary_wavenumber_cm⁻¹": 67}, "end": {"it_is": "a fluoride ion", "its_anions": [{"atom": "F", "its_metals_(and_how_many_O_each_has)": "In at 2.16 Å (4 O), In at 2.17 Å (5 O), In at 2.50 Å (5 O)", "Bader_charge_e": -0.79}]}, "end_over_the_start_eV": {"r²SCAN": 1.08, "HSE06": 0.95, "DD-PBE0": 0.96, "HISS": 0.87, "HSE06, relaxed": 0.95}, "barrier_eV": {"r²SCAN": 1.44, "HSE06": 1.53, "DD-PBE0": 1.52, "HISS": 1.7, "HSE06, relaxed": 1.51}, "barrier's_range_across_methods": {"eV": 0.26, "percent_of_their_mean": 17}, "zero-point_change_eV": -0.02, "rates": {"100 °C": {"prefactor_THz": 6.3, "log10_of_the_rate_per_second": {"r²SCAN": -6.6, "HSE06": -7.8, "DD-PBE0": -7.8, "HISS": -10.1, "HSE06, relaxed": -7.6}, "range_in_decades": 3.5}, "250 °C": {"prefactor_THz": 5.9, "log10_of_the_rate_per_second": {"r²SCAN": -1.1, "HSE06": -1.9, "DD-PBE0": -1.9, "HISS": -3.6, "HSE06, relaxed": -1.8}, "range_in_decades": 2.5}, "400 °C": {"prefactor_THz": 5.8, "log10_of_the_rate_per_second": {"r²SCAN": 2.0, "HSE06": 1.3, "DD-PBE0": 1.4, "HISS": 0.0, "HSE06, relaxed": 1.4}, "range_in_decades": 2.0}}}, {"hop": "F moves to another place", "its_move_Å": 3.68, "its_metals": {"kept": "none", "lost": "In4", "gained": "In3"}, "saddles_on_the_way": 1, "film's_change": {"furthest_move": "F by 3.68 Å", "move_over_0.5_Å": "1 F and 4 O", "bonds_broken": "3 In–O", "bonds_made": "3 In–O"}, "saddle": {"its_unstable_mode_moves_most": "F", "its_anions": [{"atom": "F", "its_metals_(and_how_many_O_each_has)": "In at 2.18 Å (6 O), In at 2.33 Å (5 O), In at 2.65 Å (5 O)", "Bader_charge_e": -0.82}], "atoms_within_3.5_Å_of_the_moving_F_xyz": "F 0.00 0.00 0.00; In 2.11 -0.12 0.52; In -2.27 -0.39 0.33; O -1.82 1.45 -0.68; O 1.25 1.70 1.51; O 1.20 -2.32 0.29; In -0.93 0.41 -2.44; O -1.73 -1.36 -1.53; In -0.52 2.63 0.49; O 2.26 -0.04 -1.53; O -1.41 -1.97 1.50; In -0.14 -2.69 -1.28; O 1.64 -0.80 2.67; O 1.13 3.19 -0.74", "imaginary_wavenumber_cm⁻¹": 93}, "end": {"it_is": "a fluoride ion", "its_anions": [{"atom": "F", "its_metals_(and_how_many_O_each_has)": "In at 2.12 Å (5 O), In at 2.31 Å (6 O), In at 2.32 Å (5 O)", "Bader_charge_e": -0.81}]}, "end_over_the_start_eV": {"r²SCAN": 1.51, "HSE06": 1.45, "DD-PBE0": 1.45, "HISS": 1.42, "HSE06, relaxed": 1.44}, "barrier_eV": {"r²SCAN": 1.91, "HSE06": 1.88, "DD-PBE0": 1.88, "HISS": 1.93, "HSE06, relaxed": 1.86}, "barrier's_range_across_methods": {"eV": 0.07, "percent_of_their_mean": 4}, "zero-point_change_eV": 0.02, "rates": {"100 °C": {"prefactor_THz": 2.1, "log10_of_the_rate_per_second": {"r²SCAN": -13.4, "HSE06": -13.1, "DD-PBE0": -13.1, "HISS": -13.8, "HSE06, relaxed": -12.8}, "range_in_decades": 1.0}, "250 °C": {"prefactor_THz": 2.4, "log10_of_the_rate_per_second": {"r²SCAN": -6.0, "HSE06": -5.7, "DD-PBE0": -5.7, "HISS": -6.2, "HSE06, relaxed": -5.5}, "range_in_decades": 0.7}, "400 °C": {"prefactor_THz": 2.6, "log10_of_the_rate_per_second": {"r²SCAN": -1.9, "HSE06": -1.7, "DD-PBE0": -1.7, "HISS": -2.1, "HSE06, relaxed": -1.5}, "range_in_decades": 0.5}}}], "barriers_of_the_other_hops_that_were_found,_in_r²SCAN_at_the_lower_cutoff_eV": [2.32]}], "note_on_the_runs": "A run of rough relaxations has up to four, with the time of all and the steps of the longest.", "run_times": ["rough r²SCAN relaxations of a search, in our DFT code, 6 runs (181 atoms): 242 to 1,494 s each on 4 vCPUs (AMD EPYC, AMD EPYC 9755, Intel Xeon).", "rough r²SCAN bands, with their saddles and descents, in our DFT code, 40 runs (181 atoms): 292 to 12,350 s each on 4 vCPUs (AMD EPYC, AMD EPYC 9755, Intel Xeon).", "r²SCAN saddle search and single point, in our DFT code, 2 runs (181 atoms): 229 to 931 s each on 8 vCPUs (AMD EPYC, Intel Xeon).", "single points in HSE06, DD-PBE0, HISS, with the search for lower states, in our DFT code, 4 runs (181 atoms): 39 to 72 s each on one H100.", "HSE06 saddle search and single point, in our DFT code, 2 runs (181 atoms): 34 to 39 s each on one H100.", "r²SCAN relaxation and single point, in our DFT code, 2 runs (181 atoms): 280 to 819 s each on 8 vCPUs (AMD EPYC 9755, Intel Xeon).", "HSE06 relaxation and single point, in our DFT code, 2 runs (181 atoms): 23 to 25 s each on one H100.", "the whole cell's rough r²SCAN force constants, by finite differences, in our DFT code, 3 runs (181 atoms): 241 to 264 s each on one H100."]}